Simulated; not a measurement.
{"title": "Ordered monolayers of R–COOH (R = phenyl) on bare Mo(110)", "method": "Plane-wave PAW DFT in VASP 6.6.1, at 0 K with no vibrations. rev-vdW-DF2 relaxed the structures, and r²SCAN+rVV10, optB88-vdW and BEEF-vdW are single points on those. The three vdW-DFs use VASP's recommended PAW datasets at 500 eV, and r²SCAN+rVV10 harder ones at 600 eV. The single points have real-space projectors, a dipole correction and on a metal a finer mesh of k-points than the relaxations. Smearing is Gaussian, of 0.15 eV on a metal and otherwise 0.03, and energies are extrapolated to none. At each density, rigid molecules with extended chains were packed from random starts, the learned potential PET-MAD-S with D3 relaxed and varied the best of those, and DFT relaxed the lowest few. The free molecule is the lowest of up to four conformers, with its chain extended. A second search on the potential began from the lowest arrangements of the heads and their protons that it had found with ethyl tails. Further searches started with a ring lying flat on the face, and at each density also with an upright molecule beside it. That one had to stay bound to the face.", "known_errors": "This kind of calculation missed our marks against measured monolayers, each of which was compared at its measured density, or else at the one with the lowest energy per molecule. For 33 layers the change of work function was off by 0.5 to 0.6 eV (69 to 87%, by the functional), mostly too negative, which is about as poor as guessing one value. Only 8 of those were measured from a clean face, and there rev-vdW-DF2 was off by 0.4 eV (56%). The tilts of 22 were off by 23° (109%), mostly too large. The thicknesses of 13 were off by 18%, and the densities of 18 by 19%, both mostly too small. The energies are unchecked. A second, harder search of 55 random layers found a packing over 0.1 eV lower for 3 of them, by up to 0.3 eV (16%). It moved their changes of work function, which depend strongly on the packing, by about 0.14 eV (12%) on average, and by up to 1.6 eV. Finer k-points moved 16 layers' energies by at most 0.02 eV (0.3% on average). The layer is a perfect crystal with at most three molecules in its cell, on a flat face. So small a cell can space the heads unevenly, which overstates a layer's crowding. A real layer has disordered chains, domains and pinholes, and may rebuild the face, as thiolates do on Cu, Ag and Au by binding adatoms. The search started from the stated form of the head, with acidic protons free to move, so another form may be lower. No barrier to forming the layer, or to its falling apart, was calculated. The energies leave out the entropy that a gas loses on binding, and any solvent, so they don't by themselves say which density forms. ", "face": {"name": "bare Mo(110)", "made": "The slab was cut from the bulk crystal, with 4 atomic layers. The lowest 2 are held at the bulk's places. It keeps the lattice constants of r²SCAN+rVV10, and was relaxed again in each layer's own cell."}, "molecule": {"formula": "C₇H₆O₂", "smiles": "OC(=O)c1ccccc1", "R": "phenyl"}, "equation": "R–COOH → RCOO* + ½ H₂", "notation": "* marks what is on the face, and a negative energy is downhill from the clean face and the gas. A tilt is from the face's normal, and the thickness runs from the clean face's highest atom to each molecule's highest, both other than H, and is averaged over the cell's molecules. The change of work function is that of the vacuum level over the face, against that under the slab.", "layers": [{"molecules_per_nm²": 4.77, "area_per_molecule_Å²": 21.0, "molecules_in_the_cell": 2, "k_points": "5×8", "energy_of_the_equation_per_molecule_eV": {"rev-vdW-DF2": -2.52, "r²SCAN+rVV10": -2.68, "optB88-vdW": -2.72, "BEEF-vdW": -1.98}, "energy_per_area_in_rev-vdW-DF2_eV_per_nm²": -12.0, "change_of_work_function_eV": {"rev-vdW-DF2": -1.39, "r²SCAN+rVV10": -1.46, "optB88-vdW": -1.34, "BEEF-vdW": -1.24}, "work_function_of_the_clean_slab_eV": {"rev-vdW-DF2": 4.84, "r²SCAN+rVV10": 4.76, "optB88-vdW": 4.85, "BEEF-vdW": 4.8}, "tilt_of_each_tail_degrees": [20, 9], "thickness_Å": 6.5, "each_molecule's_bonds_to_the_face_Å": ["O–Mo 2.15, O–Mo 2.16, O–Mo 2.18, O–Mo 2.19, C–Mo 2.28, C–Mo 2.73", "O–Mo 2.07, O–Mo 2.09"], "packings_relaxed_with_the_potential": 234, "DFT's_other_packings_above_it_eV_per_molecule": [0.08, 0.1], "notes_on_the_results": {"doubts": ["A carboxylate has bent over, and binds through its carbon too, with two single C–O bonds. Its dipole is unlike the upright form's."]}}, {"molecules_per_nm²": 4.09, "area_per_molecule_Å²": 24.5, "molecules_in_the_cell": 2, "k_points": "5×8", "energy_of_the_equation_per_molecule_eV": {"rev-vdW-DF2": -2.58, "r²SCAN+rVV10": -2.75, "optB88-vdW": -2.73, "BEEF-vdW": -1.92}, "energy_per_area_in_rev-vdW-DF2_eV_per_nm²": -10.5, "change_of_work_function_eV": {"rev-vdW-DF2": -0.91, "r²SCAN+rVV10": -0.95, "optB88-vdW": -0.85, "BEEF-vdW": -0.75}, "work_function_of_the_clean_slab_eV": {"rev-vdW-DF2": 4.85, "r²SCAN+rVV10": 4.77, "optB88-vdW": 4.85, "BEEF-vdW": 4.8}, "tilt_of_each_tail_degrees": [20, 36], "thickness_Å": 5.8, "each_molecule's_bonds_to_the_face_Å": ["O–Mo 2.16, O–Mo 2.17, O–Mo 2.17, O–Mo 2.20, C–Mo 2.42, C–Mo 2.67", "O–Mo 2.14, O–Mo 2.18, O–Mo 2.19, O–Mo 2.23, C–Mo 2.33, C–Mo 2.65"], "packings_relaxed_with_the_potential": 238, "DFT's_other_packings_above_it_eV_per_molecule": [0.02, 0.03, 0.1, 0.1], "notes_on_the_results": {"doubts": ["A carboxylate has bent over, and binds through its carbon too, with two single C–O bonds. Its dipole is unlike the upright form's."]}}, {"molecules_per_nm²": 3.58, "area_per_molecule_Å²": 28.0, "molecules_in_the_cell": 2, "k_points": "5×7", "energy_of_the_equation_per_molecule_eV": {"rev-vdW-DF2": -3.18, "r²SCAN+rVV10": -3.44, "optB88-vdW": -3.16, "BEEF-vdW": -2.29}, "energy_per_area_in_rev-vdW-DF2_eV_per_nm²": -11.4, "change_of_work_function_eV": {"rev-vdW-DF2": -1.38, "r²SCAN+rVV10": -1.48, "optB88-vdW": -1.35, "BEEF-vdW": -1.24}, "work_function_of_the_clean_slab_eV": {"rev-vdW-DF2": 4.85, "r²SCAN+rVV10": 4.77, "optB88-vdW": 4.86, "BEEF-vdW": 4.8}, "tilt_of_each_tail_degrees": [90, 15], "thickness_Å": 4.6, "each_molecule's_bonds_to_the_face_Å": ["O–Mo 2.11, O–Mo 2.19, C–Mo 2.23, C–Mo 2.24, O–Mo 2.29, C–Mo 2.41, C–Mo 2.41, C–Mo 2.45, C–Mo 2.45, C–Mo 2.52, C–Mo 2.56, C–Mo 2.57, C–Mo 2.58, C–Mo 2.60, C–Mo 2.64", "O–Mo 2.10, O–Mo 2.17"], "packings_relaxed_with_the_potential": 197, "doubts": ["Some of these results are doubtful; see the notes after them."], "notes_on_the_results": {"doubts": ["A carboxylate has bent over, and binds through its carbon too. Its dipole is unlike the upright form's.", "A ring has leant over, and binds the metal through its own carbons, so its values are unlike an upright layer's, which in BEEF-vdW is often the lower."]}}], "between_the_densities": {"molecules_per_nm²_with_the_lowest_energy_per_molecule": {"rev-vdW-DF2": 3.58, "r²SCAN+rVV10": 3.58, "optB88-vdW": 3.58, "BEEF-vdW": 3.58}, "one_density_is_within_0.05_eV_of_the_lowest_in_every_method": true, "energy_of_each_added_molecule_eV": {"from 3.58 to 4.09 per nm²": {"rev-vdW-DF2": 1.6, "r²SCAN+rVV10": 2.0, "optB88-vdW": 0.2, "BEEF-vdW": 0.7}, "from 4.09 to 4.77 per nm²": {"rev-vdW-DF2": -2.2, "r²SCAN+rVV10": -2.2, "optB88-vdW": -2.7, "BEEF-vdW": -2.3}}, "note": "An added molecule's energy is a small difference between two layers, which magnifies their errors several times."}, "structure_of_one_layer": {"molecules_per_nm²": 4.77, "cell_Å": [[0.0, 7.701, 0.0], [-5.446, 0.0, 0.0], [0.0, 0.0, 30.0]], "atoms_Å": ["Mo -1.82 1.28 1.00 held", "Mo -0.91 2.57 3.22 held", "Mo -0.00 3.86 5.46", "Mo -4.54 5.12 7.67", "Mo -2.72 3.85 1.00 held", "Mo -1.82 5.13 3.22 held", "Mo -0.91 6.43 5.42", "Mo -0.02 -0.00 7.70", "Mo -3.63 6.42 1.00 held", "Mo -2.72 0.00 3.22 held", "Mo -1.80 1.29 5.46", "Mo -0.94 2.54 7.67", "Mo -4.54 1.28 1.00 held", "Mo -3.63 2.57 3.22 held", "Mo -2.73 3.85 5.47", "Mo -1.74 5.13 7.62", "Mo 0.00 3.85 1.00 held", "Mo -4.54 5.13 3.22 held", "Mo -3.64 6.41 5.48", "Mo -2.67 -0.01 7.61", "Mo -0.91 6.42 1.00 held", "Mo 0.00 0.00 3.22 held", "Mo -4.55 1.27 5.45", "Mo -3.71 2.56 7.56", "O -2.37 2.72 9.28", "C -2.13 4.06 9.60", "O -3.14 4.93 9.29", "C -1.52 4.23 10.95", "C -2.22 4.95 11.93", "C -1.74 5.00 13.24", "C -0.56 4.34 13.58", "C 0.14 3.62 12.60", "C -0.34 3.57 11.29", "H -3.15 5.45 11.66", "H -2.30 5.56 13.99", "H -0.18 4.38 14.60", "H 1.07 3.11 12.86", "H 0.21 3.00 10.53", "O -5.11 7.61 9.76", "C -3.97 7.79 10.33", "O -2.87 7.79 9.67", "C -3.90 8.01 11.78", "C -4.94 7.58 12.62", "C -4.84 7.78 14.00", "C -3.73 8.44 14.53", "C -2.70 8.89 13.70", "C -2.77 8.66 12.32", "H -5.80 7.08 12.19", "H -5.64 7.43 14.65", "H -3.67 8.61 15.61", "H -1.84 9.42 14.11", "H -1.98 8.99 11.65"]}, "run_times": ["rev-vdW-DF2 relaxation of a molecule in VASP, with the learned potential PET-MAD-S choosing the steps (15 atoms): 346 s on 32 vCPUs (AMD EPYC).", "single points of a molecule in VASP, in rev-vdW-DF2, optB88-vdW, BEEF-vdW (15 atoms): 244 s on 32 vCPUs (AMD EPYC).", "single points of a molecule in VASP, in r²SCAN+rVV10 (15 atoms): 182 s on 32 vCPUs (AMD EPYC).", "rev-vdW-DF2 relaxation of a molecule in VASP, with the learned potential PET-MAD-S choosing the steps (2 atoms): 160 s on 8 vCPUs (AMD EPYC).", "single points of a molecule in VASP, in rev-vdW-DF2, optB88-vdW, BEEF-vdW (2 atoms): 206 s on 8 vCPUs (AMD EPYC).", "single points of a molecule in VASP, in r²SCAN+rVV10 (2 atoms): 183 s on 8 vCPUs (AMD EPYC).", "search over packings with the learned potential PET-MAD-S and D3, 15 runs (44 to 60 atoms): 173 to 1,008 s each on 32 vCPUs (AMD EPYC, Intel Xeon).", "rev-vdW-DF2 relaxation in VASP, with the learned potential PET-MAD-S choosing the steps, 9 runs (52 to 60 atoms): 922 to 3,598 s each on 32 vCPUs (AMD EPYC).", "rev-vdW-DF2 relaxation in VASP, with the learned potential PET-MAD-S choosing the steps, 13 runs (16 to 32 atoms): 811 to 2,097 s each on 16 vCPUs (AMD EPYC, Intel Xeon).", "single points in VASP, in rev-vdW-DF2, optB88-vdW, BEEF-vdW, 5 runs (52 to 60 atoms): 2,267 to 2,932 s each on 32 vCPUs (AMD EPYC).", "single points in VASP, in rev-vdW-DF2, optB88-vdW, BEEF-vdW, 5 runs (24 to 32 atoms): 1,991 to 4,872 s each on 16 vCPUs (AMD EPYC, Intel Xeon).", "single points in VASP, in r²SCAN+rVV10, 6 runs (24 to 60 atoms): 2,876 to 4,899 s each on 32 vCPUs (AMD EPYC, Intel Xeon).", "single points in VASP, in rev-vdW-DF2, with spin, 3 runs (52 to 60 atoms): 533 to 980 s each on 32 vCPUs (AMD EPYC, Intel Xeon).", "search over packings with the learned potential PET-MAD-S and D3, 7 runs (26 to 30 atoms): 124 to 405 s each on 16 vCPUs (AMD EPYC, Intel Xeon)."]}